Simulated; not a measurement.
{"formula": "Y8CuSe7", "space_group": "Fm-3m", "property": "Bader charges", "method": {"name": "r²SCAN, with Bader's analysis of the density", "program": "our DFT code", "known_error": "In our tests on over 100 crystals, our DFT code's and VASP's mean charges of an element differed by 0.01 e in the median, and by about 0.3 e at most, in perchlorates, where our DFT code's match a calculation with all the electrons."}, "notes": ["Sites are numbered by element in the order of the structure's list, and are given only where an element's atoms differ by 0.05 e or more.", "A Bader charge is not an oxidation state: in a salt it's usually smaller, and in an alloy it also counts how the atoms share the space.", "Our own script averages the atoms' charges, and gives any maximum of the density on a bond between two like atoms of a non-metal or metalloid to those atoms.", "Electrons between the atoms, as in an electride, count as an atom's unless the density has a maximum there."], "structure": {"cell": {"a": 11.546}, "sites": [["Y", "8c", 0.25, 0.25, 0.25], ["Y", "24e", 0.2377, 0, 0], ["Cu", "4a", 0, 0, 0], ["Se", "4b", 0.5, 0.5, 0.5], ["Se", "24d", 0, 0.25, 0.25]], "relaxed_in": "r²SCAN", "starting_structure": "a guess, made by putting other elements into another crystal's structure, and relaxing or resizing it with learned potentials"}, "values": {"mean_charges_e": {"Y": 1.7, "Cu": -2.35, "Se": -1.6}, "charges_of_unlike_sites_e": {"Se1": -1.49, "Se2": -1.62}, "mean_basin_volumes_Å3": {"Y": 16.3, "Cu": 31.0, "Se": 32.0}}, "ground_state": {"method": "r²SCAN", "program": "our DFT code", "energy_above_hull_meV_per_atom": 4, "magnetic_order": "none"}, "run_times": {"this_property": ["Our DFT code, r²SCAN single point with Bader charges (16 atoms, 8×8×8 k-mesh): 15 s on 16 vCPUs (AMD EPYC)."]}}